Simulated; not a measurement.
{"formula": "Ca5Sb2As2", "space_group": "Cmce", "property": "Bader charges", "method": {"name": "r²SCAN+rVV10, with Bader's analysis of the density", "program": "our DFT code", "known_error": "In our tests on over 100 crystals, our DFT code's and VASP's mean charges of an element differed by 0.01 e in the median, and by about 0.3 e at most, in perchlorates, where our DFT code's match a calculation with all the electrons."}, "notes": ["A Bader charge is not an oxidation state: in a salt it's usually smaller, and in an alloy it also counts how the atoms share the space.", "Our own script averages the atoms' charges, and gives any maximum of the density on a bond between two like atoms of a non-metal or metalloid to those atoms.", "The values leave out spin–orbit coupling."], "caution": "The crystal's structure or ground state is in some doubt; see the notes after the results.", "structure": {"cell": {"a": 15.677, "b": 7.915, "c": 7.961}, "sites": [["Ca", "4a", 0, 0, 0], ["Ca", "16g", 0.1527, 0.171, 0.3383], ["Sb", "8f", 0, 0.1252, 0.626], ["As", "8d", 0.198, 0, 0]], "relaxed_in": "r²SCAN+rVV10", "starting_structure": "a guess, made by putting other elements into another crystal's structure, and relaxing or resizing it with learned potentials"}, "values": {"mean_charges_e": {"Ca": 1.4, "Sb": -1.43, "As": -2.06}, "mean_basin_volumes_Å3": {"Ca": 15.0, "Sb": 43.0, "As": 43.0}}, "ground_state": {"method": "r²SCAN+rVV10", "program": "our DFT code", "energy_above_hull_meV_per_atom": 0, "magnetic_order": "none"}, "notes_on_the_results": {"notes": ["The remaining notes are on the crystal's structure and ground state.", "In r²SCAN+rVV10, a gap as narrow as this crystal's is often half the real one, or less."]}, "run_times": {"this_property": ["Our DFT code, r²SCAN+rVV10 single point with Bader charges (18 atoms, 90 k-points): 19 s on 16 vCPUs (AMD EPYC)."]}}